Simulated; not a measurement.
{"material": "Pmn2₁ AgCu₂PS₄(010) on C222₁ Y₃TaO₇(110)", "family": "junctions of semiconductors and insulators", "design": {"substrate": "Y3TaO7", "film": "AgCu2PS4", "fit": 1}, "method": "One abrupt interface between two stoichiometric slabs in vacuum, at 0 K, with the film strained to the substrate. Indices are on the axes of each space group's standard setting. Each crystal was relaxed beforehand in r²SCAN+rVV10 in VASP. The learned potential PET-MAD ranked its faces and endings, and with D3 chose the arrangement, and but for magnetic metals and some other magnets set the film's thinning and inner displacements and each slab's far face, which DFT holds as they are. r²SCAN+rVV10 in our DFT code (PAW, 480 eV, dipole correction) relaxed up to 6 Å on each side of the interface, and the same atoms of each slab alone, for up to three pairs of endings. The values are those of the pair with the highest work of separation less the cost of its two cuts, which is the potential's less what the bare slabs gain in DFT. Band edges are those of the unstrained bulk crystals in HSE06, plus any spin–orbit shift from r²SCAN in VASP, lined up by the atoms' potentials in each slab's middle, and followed to the interface along any field there.", "check_against_measurements": {"summary": "The valence offsets were compared with published measurements on 103 pairs, whatever face was measured, and the conduction offsets on 40, many of them derived from measured gaps. They were 0.91 and 0.93 eV off (root mean square). Half of the valence offsets were within 0.38 eV, but 19 missed by over 1 eV, and the worst by 3.9 eV. Sorted afterwards, those with a face that is said to be made neutral by a partly filled plane, or with a warning of a field, did no better than predicting no change, and those with a gap of over 6 eV were about 1.2 eV off. The work and the dipole are unchecked. About a fifth of the library was added after this comparison: most of its magnets, ordered alloys and semimetals, every crystal of over 24 atoms, and those with Pr, Nd or a noble gas.", "properties": {"valence offset": {"bar": "missed, with a mean error in a change of 0.92 eV, against a bar of 0.35 and 1.76 for predicting no change", "least_change_taken_as_resolved": "0.95 eV"}, "conduction offset": {"bar": "missed, with a mean error in a change of 0.70 eV, against a bar of 0.35 and 1.42 for predicting no change", "least_change_taken_as_resolved": "0.95 eV"}}}, "warnings": ["Nothing tests how far the two crystals would react in time, or whether this interface could be grown. Other faces, endings or oxygen contents can give very different values."], "caution": "Some of these results are doubtful; see the notes after them.", "substrate": {"formula": "Y3TaO7", "space_group": "C222_1", "lattice_lengths_A": [7.451, 10.467, 7.424], "face": "(110)", "cells_in_the_ending": 1, "outer_planes_before_relaxing": "O₃, Y₂ at 0.9 Å, Y₂ at 1.2 Å, O₃ at 1.9 Å (the cut goes through a plane of O₄, and leaves it partly filled, with O₃)", "on_the_relaxed_bare_face": "each element's outermost atom lies at a depth of 0.0 Å for O, 0.7 Å for Y and 4.0 Å for Ta", "hse06_gap_eV": 5.07, "r2scan_rvv10_gap_without_spin_orbit_coupling_eV": 4.06, "spin_orbit_coupling_included": true, "bare_ionisation_energy_eV": 7.09, "bare_electron_affinity_eV": 2.03}, "film": {"formula": "AgCu2PS4", "space_group": "Pmn2_1", "lattice_lengths_A": [7.581, 6.244, 6.148], "face": "(010)", "cells_in_the_ending": 1, "outer_planes_before_relaxing": "Cu₂S₂, PS at 0.8 Å, AgS at 1.2 Å, AgS at 3.0 Å", "on_the_relaxed_bare_face": "each element's outermost atom lies at a depth of 0.0 Å for S, 0.7 Å for Cu, 0.9 Å for P and 1.2 Å for Ag", "note": "The lattice lengths are the unstrained crystal's, and the bare levels the strained film's.", "hse06_gap_eV": 2.49, "r2scan_rvv10_gap_without_spin_orbit_coupling_eV": 1.58, "spin_orbit_coupling_included": true, "bare_ionisation_energy_eV": 5.96, "bare_electron_affinity_eV": 3.47}, "fit": "1 cell of AgCu₂PS₄(010) on 1 of Y₃TaO₇(110), with [001] along [1-10], in 47.7 Å² and 114 atoms; the film is strained by +4.5% and −2.1% in the plane and −0.7% along its normal", "values": {"valence_offset_eV": 2.35, "conduction_offset_eV": -0.22, "work_of_separation_J_per_m2": 0.95, "shortest_distance_across_A": 1.99, "interface_dipole_eV": 1.22, "alignment": "straddling (type I), with the lower conduction edge in AgCu₂PS₄ and the higher valence edge in AgCu₂PS₄"}, "standard_errors": {}, "definitions": {"valence_offset_eV": "The film's valence edge less the substrate's.", "conduction_offset_eV": "The film's conduction edge less the substrate's.", "work_of_separation_J_per_m2": "The energy to part the interface into two relaxed slabs, with the film still strained.", "shortest_distance_across_A": "The shortest distance between an atom of the substrate and one of the film.", "interface_dipole_eV": "How far joining raises the film's levels against the substrate's, from where a common vacuum level puts them."}, "search": ["the learned potential PET-MAD, with D3's dispersion, relaxed 32 placings of 2 pairs of endings, and has a work of separation of 0.99 J/m² for this one", "Y₃TaO₇ ends, before relaxing and in one cell of its face, in O₃, Y₂ at 0.9 Å, Y₂ at 1.2 Å, O₃ at 1.9 Å (the cut goes through a plane of O₄, and leaves it partly filled, with O₃)", "AgCu₂PS₄ ends, before relaxing and in one cell of its face, in Cu₂S₂, PS at 0.8 Å, AgS at 1.2 Å, AgS at 3.0 Å"], "other_endings": ["in the same DFT with Y₃TaO₇ ending in O, O₃ at 1.5 Å, Y₂Ta₂ at 1.9 Å, O₃ at 2.3 Å (the cut goes through a plane of O₂, and leaves it partly filled, with O), which ranks 0.15 J/m² behind: valence offset +1.87 eV, conduction offset −0.70 eV, dipole +0.00 eV and work of separation 0.80 J/m², with a bare ionisation energy of 7.84 eV for Y₃TaO₇ and Cu–O nearest across (its joined cell's furthest atom, of O, moved 0.57 Å)"], "bonding": "shortest distance across 1.99 Å (Cu–O, the film's atom first); contacts within 1.17 times their covalent radii and 0.7 Å of both atoms' shortest: Cu–O 4.2 per nm² at 1.99–2.04 Å, S–Y 4.2 per nm² at 2.86–3.04 Å", "structure": {"cell_A": [[6.424, 0.0, 0.0], [0.0, 7.424, 0.0], [0.0, 0.0, 50.4]], "symbols": "O O O O Ta Y Y Ta O O O O O O O Y Y Y Y O O O O O O O Ta Y Y Ta O O O O O O O Y Y Y Y O O O O O O O Ta Y Y Ta O O O O O O O Y Y Y Y O O O S S Cu Cu S P Ag S S Ag P S Cu Cu S S S S Cu Cu S P Ag S S Ag P S Cu Cu S S S S Cu Cu S P Ag S S Ag P S Cu Cu S S", "substrate_atoms": 66, "positions_from_the_learned_potential_A": [[3.73, 2.91, 7.2], [6.21, 7.15, 8.36], [3.83, 5.58, 8.47], [6.27, 4.0, 8.38], [4.36, 3.65, 8.68], [0.97, 1.96, 8.81], [1.39, 5.59, 8.82], [4.41, 7.37, 9.0], [2.57, 0.38, 8.64], [5.03, 1.82, 9.35], [2.39, 3.6, 9.42], [4.41, 7.16, 10.84], [4.54, 3.87, 10.88], [1.07, 1.75, 10.94], [1.11, 5.65, 11.0], [5.36, 1.85, 11.66], [2.41, 3.73, 11.67], [2.11, 7.42, 12.12], [5.49, 5.47, 12.07], [3.31, 1.87, 12.69], [3.4, 5.57, 12.74], [6.32, 0.19, 12.95], [6.19, 3.4, 13.04], [1.99, 7.24, 14.44], [5.91, 5.57, 14.53], [1.94, 4.02, 14.59], [0.06, 3.71, 14.93], [3.05, 1.91, 14.93], [3.49, 5.62, 14.94], [0.05, 0.0, 14.94], [4.6, 0.31, 15.28], [0.63, 1.86, 15.35], [4.55, 3.52, 15.43], [0.35, 7.12, 16.83], [0.22, 3.9, 16.93], [3.14, 1.86, 17.13], [3.22, 5.57, 17.19], [1.03, 1.8, 17.76], [4.43, 3.71, 17.81], [4.21, 0.0, 18.13], [1.19, 5.51, 18.18], [5.42, 1.86, 18.76], [5.5, 5.57, 18.81], [2.0, 0.19, 19.02], [1.87, 3.4, 19.12], [4.08, 7.21, 20.54], [1.6, 5.56, 20.6], [4.08, 3.95, 20.56], [2.22, 3.7, 21.0], [5.15, 1.91, 21.02], [5.59, 5.56, 21.0], [2.16, 7.42, 21.0], [0.24, 0.26, 21.47], [2.73, 1.84, 21.4], [0.3, 3.48, 21.46], [2.42, 7.13, 22.89], [2.44, 3.88, 23.03], [5.17, 2.1, 23.19], [5.27, 5.38, 23.16], [3.19, 1.63, 23.95], [0.26, 3.7, 23.8], [6.34, 7.4, 23.91], [3.27, 5.63, 24.27], [1.1, 1.76, 24.69], [1.08, 5.65, 24.82], [4.35, 0.01, 24.79], [1.46, 1.69, 43.19], [1.46, 5.77, 43.2], [3.57, 1.73, 42.48], [3.57, 5.73, 42.48], [4.98, 0.01, 42.76], [0.64, 0.02, 42.33], [0.52, 3.73, 41.91], [4.41, 3.73, 41.88], [1.13, 0.01, 40.28], [3.72, 0.01, 40.3], [3.82, 3.72, 39.88], [1.76, 3.72, 39.65], [0.53, 1.86, 39.12], [0.53, 5.58, 39.12], [4.65, 2.05, 38.98], [4.65, 5.4, 38.98], [1.44, 1.67, 36.99], [1.44, 5.77, 36.99], [3.73, 1.86, 36.86], [3.73, 5.59, 36.86], [4.98, 0.01, 36.26], [0.62, 0.01, 36.05], [0.51, 3.73, 35.75], [4.4, 3.72, 35.72], [1.19, 0.01, 34.06], [3.72, 0.01, 34.03], [3.83, 3.72, 33.72], [1.77, 3.72, 33.52], [0.52, 1.87, 32.91], [0.52, 5.57, 32.92], [4.65, 2.06, 32.79], [4.65, 5.39, 32.78], [1.4, 1.68, 30.77], [1.41, 5.79, 30.77], [3.68, 1.8, 30.71], [3.7, 5.61, 30.69], [4.93, 7.42, 30.04], [0.58, 0.02, 29.82], [0.43, 3.76, 29.55], [4.34, 3.69, 29.63], [1.11, 0.03, 27.81], [3.63, 0.08, 27.83], [3.81, 3.71, 27.63], [1.75, 3.7, 27.36], [0.49, 1.88, 26.63], [0.53, 5.56, 26.73], [4.59, 2.13, 26.59], [4.64, 5.37, 26.75]], "relaxed_positions_A": [[3.73, 2.91, 7.2], [6.21, 7.15, 8.36], [3.83, 5.58, 8.47], [6.27, 4.0, 8.38], [4.36, 3.65, 8.68], [0.97, 1.96, 8.81], [1.39, 5.59, 8.82], [4.41, 7.37, 9.0], [2.57, 0.38, 8.64], [5.03, 1.82, 9.35], [2.39, 3.6, 9.42], [4.41, 7.16, 10.84], [4.54, 3.87, 10.88], [1.07, 1.75, 10.94], [1.11, 5.65, 11.0], [5.36, 1.85, 11.66], [2.41, 3.73, 11.67], [2.11, 7.42, 12.12], [5.49, 5.47, 12.07], [3.31, 1.87, 12.69], [3.4, 5.57, 12.74], [6.32, 0.19, 12.95], [6.19, 3.4, 13.04], [1.99, 7.24, 14.44], [5.91, 5.57, 14.53], [1.94, 4.02, 14.59], [0.06, 3.71, 14.93], [3.05, 1.91, 14.93], [3.49, 5.62, 14.94], [0.05, 0.0, 14.94], [4.6, 0.31, 15.28], [0.63, 1.86, 15.35], [4.55, 3.52, 15.43], [0.35, 7.12, 16.83], [0.22, 3.9, 16.93], [3.14, 1.86, 17.13], [3.22, 5.57, 17.19], [1.03, 1.8, 17.76], [4.43, 3.71, 17.81], [4.21, 0.0, 18.13], [1.19, 5.51, 18.18], [5.42, 1.86, 18.76], [5.5, 5.57, 18.81], [2.0, 0.19, 19.02], [1.87, 3.4, 19.12], [4.08, 7.21, 20.54], [1.61, 5.56, 20.61], [4.08, 3.96, 20.55], [2.21, 3.7, 21.0], [5.14, 1.92, 21.01], [5.59, 5.56, 20.99], [2.16, 7.43, 21.0], [0.24, 0.27, 21.46], [2.72, 1.84, 21.4], [0.29, 3.48, 21.46], [2.42, 7.12, 22.89], [2.44, 3.88, 23.02], [5.16, 2.08, 23.19], [5.26, 5.39, 23.16], [3.18, 1.62, 23.95], [0.24, 3.7, 23.79], [6.34, 7.41, 23.91], [3.27, 5.63, 24.27], [1.1, 1.76, 24.69], [1.06, 5.64, 24.81], [4.34, 0.01, 24.78], [1.45, 1.69, 43.2], [1.45, 5.77, 43.21], [3.56, 1.72, 42.49], [3.56, 5.72, 42.49], [4.97, 0.01, 42.76], [0.63, 0.01, 42.34], [0.51, 3.73, 41.92], [4.4, 3.72, 41.89], [1.12, 0.01, 40.29], [3.71, 0.01, 40.31], [3.81, 3.72, 39.89], [1.75, 3.72, 39.66], [0.52, 1.85, 39.13], [0.52, 5.58, 39.13], [4.64, 2.04, 38.99], [4.64, 5.4, 38.99], [1.43, 1.67, 37.0], [1.43, 5.77, 37.0], [3.72, 1.85, 36.87], [3.72, 5.58, 36.87], [4.97, 0.0, 36.27], [0.61, 0.0, 36.06], [0.5, 3.72, 35.76], [4.39, 3.72, 35.73], [1.18, 0.0, 34.07], [3.71, 0.0, 34.04], [3.82, 3.72, 33.73], [1.76, 3.72, 33.53], [0.51, 1.87, 32.92], [0.51, 5.57, 32.93], [4.64, 2.05, 32.8], [4.64, 5.38, 32.79], [1.4, 1.68, 30.78], [1.41, 5.78, 30.78], [3.68, 1.79, 30.7], [3.69, 5.6, 30.69], [4.94, 7.42, 30.02], [0.59, 0.02, 29.83], [0.45, 3.74, 29.56], [4.36, 3.68, 29.63], [1.14, 0.04, 27.81], [3.64, 0.09, 27.81], [3.83, 3.72, 27.64], [1.76, 3.71, 27.36], [0.5, 1.89, 26.63], [0.54, 5.58, 26.73], [4.61, 2.13, 26.58], [4.66, 5.39, 26.76]], "largest_force_eV_per_A": 0.048}, "notes_on_the_results": {"warnings": ["Y₃TaO₇'s bare levels, and so the dipole, are those of its partly filled plane, and may be far from a real surface's. So may the line-up, where the crystals hardly bond."]}, "run_times": ["structure search with the learned potential PET-MAD and D3 (114 atoms): 349 s on 16 vCPUs (AMD EPYC).", "r²SCAN+rVV10 potentials and edges of a bulk crystal in our DFT code, 2 runs (16 to 22 atoms): 9 to 15 s each on 16 vCPUs (AMD EPYC).", "HSE06 band edges of a bulk crystal in our DFT code (22 atoms): 13 s on 60 vCPUs (AMD EPYC).", "HSE06 band edges of a bulk crystal in our DFT code (16 atoms): 15 s on 16 vCPUs (AMD EPYC).", "r²SCAN+rVV10 relaxation of a slab in our DFT code, 5 runs (48 to 114 atoms): 52 to 788 s each on 16 vCPUs (AMD EPYC, Intel Xeon).", "r²SCAN+rVV10 single point of a slab in our DFT code, 5 runs (48 to 114 atoms): 26 to 327 s each on 16 vCPUs (AMD EPYC, Intel Xeon)."]}